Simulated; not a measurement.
{"formula": "Ca2NbIr3", "space_group": "P6_3/mmc", "property": "plasma frequency and Fermi velocity", "method": {"name": "r²SCAN", "program": "The DFT code and BoltzTraP2 26.3.1", "known_error": "In our tests on 28 metals, its plasma frequencies missed the measured ones by 13% in the median and were mostly too high, most of all in the magnets Fe and FeSn, at 1.7 and 2.6 times the measured."}, "notes": ["BoltzTraP2 interpolated the bands from 504 irreducible k-points. The sums over the Fermi surface are at 300 K, without spin–orbit coupling. The plasma frequency is Drude's, unscreened. All electrons are taken to have one mean free path λ, which isn't calculated. Correlations that make electrons heavier are left out."], "structure": {"cell": {"a": 5.633, "c": 8.121}, "sites": [["Ca", "4f", "1/3", "2/3", 0.0701], ["Nb", "2a", 0, 0, 0], ["Ir", "6h", 0.8264, 0.6528, 0.25]], "relaxed_in": "r²SCAN", "starting_structure": "a guess, made by putting other elements into another crystal's structure, and relaxing or resizing it with learned potentials"}, "values": {"plasma_frequency_eV": 3.87, "rms_fermi_velocity_1e5_m_per_s": 4.6, "resistivity_times_mean_free_path_1e-16_ohm_m2": 17.4, "lowest_plasma_frequency_eV": 3.65, "highest_plasma_frequency_eV": 4.29, "resistivity_times_mean_free_path_along_best_axis_1e-16_ohm_m2": 14.7, "resistivity_times_mean_free_path_along_worst_axis_1e-16_ohm_m2": 19.1}, "ground_state": {"method": "r²SCAN", "program": "dft", "energy_above_hull_meV_per_atom": 0, "magnetic_order": "none"}, "notes_on_the_results": {"notes": ["The plasma frequency is 3.65 eV in the ab plane and 4.29 along c, with a root mean square of 3.87. On their own k-mesh, these sums have 0.50 states per eV and atom at the Fermi level.", "The resistivity times λ is 19.1 × 10⁻¹⁶ Ω m² in the ab plane and 14.7 along c, with a harmonic mean of 17.4."]}, "run_times": {"this_property": ["r²SCAN single point with band energies (12 atoms, 245 k-points, bands at 40 k-points): 26 s on 4 vCPUs (AMD EPYC).", "r²SCAN single point with band energies, 6 runs (12 atoms, 245 k-points): from 6 s (bands at 210 k-points) to 42 s (bands at 320 k-points) on 16 vCPUs, summing to 2.1 min.", "BoltzTraP2, band interpolation and Boltzmann transport, 4 runs (12 atoms, 9 bands): from 6 s (40 irreducible k-points) to 7 s (504 irreducible k-points) on 4 vCPUs (AMD EPYC), summing to 26 s.", "Together these used 38 vCPU-minutes."]}}